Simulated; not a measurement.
{"formula": "Sc9Mg5Ni4", "space_group": "P4/mmm", "property": "plasma frequency and Fermi velocity", "method": {"name": "r²SCAN", "program": "The DFT code and BoltzTraP2 26.3.1", "known_error": "In our tests on 28 metals, its plasma frequencies missed the measured ones by 13% in the median and were mostly too high, most of all in the magnets Fe and FeSn, at 1.7 and 2.6 times the measured."}, "notes": ["BoltzTraP2 interpolated the bands from 405 irreducible k-points. The sums over the Fermi surface are at 300 K, without spin–orbit coupling. The plasma frequency is Drude's, unscreened. All electrons are taken to have one mean free path λ, which isn't calculated. Correlations that make electrons heavier are left out."], "structure": {"cell": {"a": 10.369, "c": 3.372}, "sites": [["Sc", "1a", 0, 0, 0], ["Sc", "4k", 0.3202, 0.3202, 0.5], ["Sc", "4m", 0.2678, 0, 0.5], ["Mg", "1c", 0.5, 0.5, 0], ["Mg", "4n", 0.1442, 0.5, 0], ["Ni", "4j", 0.19, 0.19, 0]], "relaxed_in": "r²SCAN", "starting_structure": "a guess, made by putting other elements into another crystal's structure, and relaxing or resizing it with learned potentials"}, "values": {"plasma_frequency_eV": 2.38, "rms_fermi_velocity_1e5_m_per_s": 2.4, "resistivity_times_mean_free_path_1e-16_ohm_m2": 22.8, "lowest_plasma_frequency_eV": 1.92, "highest_plasma_frequency_eV": 3.11, "resistivity_times_mean_free_path_along_best_axis_1e-16_ohm_m2": 15.8, "resistivity_times_mean_free_path_along_worst_axis_1e-16_ohm_m2": 29.3}, "ground_state": {"method": "r²SCAN", "program": "dft", "energy_above_hull_meV_per_atom": 0, "magnetic_order": "none"}, "notes_on_the_results": {"notes": ["The plasma frequency is 1.92 eV in the ab plane and 3.11 along c, with a root mean square of 2.38. On their own k-mesh, these sums have 0.76 states per eV and atom at the Fermi level.", "The resistivity times λ is 29.3 × 10⁻¹⁶ Ω m² in the ab plane and 15.8 along c, with a harmonic mean of 22.8."]}, "run_times": {"this_property": ["r²SCAN single point with band energies, 7 runs (18 atoms, 126 k-points): from 12 s (bands at 36 k-points) to 38 s (bands at 320 k-points) on 16 vCPUs (AMD EPYC), summing to 3.0 min.", "BoltzTraP2, band interpolation and Boltzmann transport, 4 runs (18 atoms, 13 bands): from 3 s (36 irreducible k-points) to 5 s (405 irreducible k-points) on 4 vCPUs (AMD EPYC), summing to 14 s.", "Together these used 49 vCPU-minutes."]}}